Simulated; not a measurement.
{"formula": "Y2OSe2", "space_group": "Pnma", "property": "orbital make-up of the electronic states", "method": {"name": "r²SCAN, with Löwdin's projections of the states", "program": "our DFT code", "known_error": "In our tests on 61 crystals, our DFT code and VASP agreed within 0.05 eV on a centre and 1 point on a share nine times in ten, but another choice of orbitals often changes a share by 10 to 60% of itself, and typically moves a centre by 0.1 eV, or by 0.3 for an early metal's d and 0.7 for a metal's p."}, "notes": ["Our DFT code projects the states on free atoms' orbitals, made orthogonal by Löwdin's method, and our own script averages over energy, so counts and shares are approximate.", "A shell's centre is the mean energy of the middle 80% of its filled states, over all its element's atoms, and its marks are the means around their 10% and 90% points. Its count includes its share of the bonds, so a formally empty shell has one too.", "What a shell has below the lowest energy that is counted, as in the 2s bands of N, O and F, is left out, so its count can be short.", "Energies are from the valence-band top, and states are counted down to −12 eV. A shell may have gaps between its marks, so its centre is a mean and needn't be a level. Weight in a distant band can pull a mark far out, and the centre too.", "The shares of the highest filled and the lowest empty state are means over any states that are degenerate with them. Those within 0.3 eV can differ, since a flatter band nearby can outweigh that state.", "The rest of the states lies in shells that aren't named, such as most elements' outer s, or in no orbital, as between the atoms. Most metals' empty p shells aren't projected on, so their neighbours' counts and shares take in part of that weight.", "The d shell of Y is wide enough to take in part of the neighbours' states, so its weight in the filled states can be too high.", "These states are calculated without spin–orbit coupling, which would split Se 4p.", "The remaining notes are on the crystal's structure and ground state.", "The gap in r²SCAN is typically 20 to 30% too narrow, by our tests."], "structure": {"cell": {"a": 16.098, "b": 3.911, "c": 6.992}, "sites": [["Y", "4c", 0.0381, 0.25, 0.1963], ["Y", "4c", 0.1593, 0.25, 0.759], ["O", "4c", 0.0301, 0.25, 0.8729], ["Se", "4c", 0.318, 0.25, 0.5512], ["Se", "4c", 0.402, 0.25, 0.0108]], "relaxed_in": "r²SCAN", "starting_structure": "a guess, made by putting other elements into another crystal's structure, and relaxing or resizing it with learned potentials"}, "values": {"filled_shells": {"Y 4d": {"electrons_per_atom": 1.5, "centre_eV": -2.87, "lower_mark_eV": -7.3, "upper_mark_eV": -1.0}, "O 2p": {"electrons_per_atom": 4.9, "centre_eV": -3.51, "lower_mark_eV": -4.4, "upper_mark_eV": -1.8}, "Se 4p": {"electrons_per_atom": 4.8, "centre_eV": -1.81, "lower_mark_eV": -3.3, "upper_mark_eV": -0.6}}, "shares_within_0.3_eV_of_the_valence_band_top_percent": {"Se 4p": 85, "Y 4d": 7, "O 2p": 5, "the rest": 3}, "shares_within_0.3_eV_of_the_conduction_band_bottom_percent": {"Y 4d": 82, "Se 4p": 9, "O 2p": 1, "the rest": 8}, "shares_of_the_highest_filled_state_percent": {"Se 4p": 86, "O 2p": 9, "Y 4d": 2, "the rest": 3}, "shares_of_the_lowest_empty_state_percent": {"Y 4d": 83, "Se 4p": 7, "O 2p": 1, "the rest": 9}}, "ground_state": {"method": "r²SCAN", "program": "our DFT code", "energy_above_hull_meV_per_atom": 13, "magnetic_order": "none"}, "notes_on_the_results": {"notes": ["The remaining notes are on the crystal's structure and ground state.", "An estimate puts this formula's other structure higher. It rests on a stored DFT result in our DFT code's r²SCAN+rVV10, shifted by a fit to the scale of our DFT code's r²SCAN. Only the shift depends on a structure that a learned potential relaxed."]}, "run_times": {"this_property": ["Our DFT code, r²SCAN single point with density of states (20 atoms, 84 k-points, 448-point k-mesh for the density of states): 62 s on 16 vCPUs (AMD EPYC)."]}}